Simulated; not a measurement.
{"formula": "RaAgF6", "space_group": "R-3m", "property": "orbital make-up of the electronic states", "method": {"name": "r²SCAN, with Löwdin's projections of the states", "program": "our DFT code", "known_error": "In our tests on 61 crystals, our DFT code and VASP agreed within 0.05 eV on a centre and 1 point on a share nine times in ten, but another choice of orbitals often changes a share by 10 to 60% of itself, and typically moves a centre by 0.1 eV, or by 0.3 for an early metal's d and 0.7 for a metal's p."}, "notes": ["Our DFT code projects the states on free atoms' orbitals, made orthogonal by Löwdin's method, and our own script averages over energy, so counts and shares are approximate.", "A shell's centre is the mean energy of the middle 80% of its filled states, over all its element's atoms, and its marks are the means around their 10% and 90% points. Its count includes its share of the bonds, so a formally empty shell has one too.", "What a shell has below the lowest energy that is counted, as in the 2s bands of N, O and F, is left out, so its count can be short.", "Energies are from the Fermi level, and states are counted down to −12 eV. A shell may have gaps between its marks, so its centre is a mean and needn't be a level. Weight in a distant band can pull a mark far out, and the centre too.", "Densities of states are of both spins, and are converged to about 5%, except beside narrow peaks and in dips. Those at the Fermi level are averaged over about 0.1 eV, so beside a steep edge they take in its tail.", "The rest of the states lies in shells that aren't named, such as most elements' outer s, or in no orbital, as between the atoms. Most metals' empty p shells aren't projected on, so their neighbours' counts and shares take in part of that weight.", "The empty d shell of Ra is projected on for the shares, and not for the counts.", "The d shell of Ra is wide enough to take in part of the neighbours' states, so its weight at the Fermi level can be too high.", "The values leave out spin–orbit coupling.", "The remaining notes are on the crystal's structure and ground state.", "Nearly all the compounds of Ra from which the hull is built are copies of like elements' compounds, so a missing competing phase is likelier than usual.", "Without a U, r²SCAN can turn an insulating oxide or halide with moments into a metal.", "r²SCAN can give a metal moments that are too large, or that the real one lacks, and can choose the wrong order."], "caution": "The crystal's structure or ground state is in some doubt; see the notes after the results.", "structure": {"cell": {"a": 7.661, "c": 7.371}, "sites": [["Ag", "3a", 0, 0, 0], ["Ra", "3b", 0, 0, 0.5], ["F", "18h", 0.1169, 0.8831, 0.167]], "relaxed_in": "r²SCAN", "starting_structure": "a guess, made by putting other elements into another crystal's structure, with its cell estimated from like compounds, by learned potentials and a fit to DFT's volumes"}, "values": {"filled_shells": {"Ag 4d": {"electrons_per_atom": 8.6, "centre_eV": -5.17, "lower_mark_eV": -6.7, "upper_mark_eV": -1.5}, "F 2p": {"electrons_per_atom": 5.6, "centre_eV": -2.75, "lower_mark_eV": -5.3, "upper_mark_eV": -1.7}}, "states_at_the_fermi_level_per_eV_per_atom": 0.54, "mean_states_per_eV_per_atom_in_ranges_from_the_fermi_level": {"−1.5 to 0 eV": 0.17, "−0.3 to 0 eV": 0.42, "0 to 0.3 eV": 0.42, "0 to 1.5 eV": 0.25}, "shares_at_the_fermi_level_percent": {"F 2p": 61, "Ag 4d": 35, "Ra 6d": 1, "the rest": 3}, "states_at_the_fermi_level_per_eV_per_atom_of_its_element": {"Ag 4d": 1.54, "Ra 6d": 0.03, "F 2p": 0.44}}, "ground_state": {"method": "r²SCAN", "program": "our DFT code", "energy_above_hull_meV_per_atom": 0, "magnetic_order": "ferromagnetic", "kind_of_order_is_decided_in_this_method": false}, "notes_on_the_results": {"notes": ["Within 1.5 eV of the Fermi level the density of states, per eV and atom and averaged over about 0.1 eV, is highest (1.31) at the lower end of that range. Unaveraged, it is under 0.002, as in a gap or a very light band, from about −1.27 to −0.27 eV.", "The remaining notes are on the crystal's structure and ground state.", "The magnetic order is undecided, since the lowest states are too close to rank with confidence.", "The Ag ions lie on a symmetry axis and, by a rough count from the net moment, may have their d level partly filled. Uniform strains that split it led to no clearly lower state, but no run started from a Jahn–Teller distortion that alternates from ion to ion. So r²SCAN could have missed a gap that needs such a distortion, or an order of the orbitals or charges."]}, "run_times": {"this_property": ["Our DFT code, r²SCAN single point with density of states, 2 runs (8 atoms, 7×7×7 k-mesh, 13×13×13 k-mesh for the density of states, spin-polarised): 29 to 50 s each on 16 vCPUs (Intel Xeon).", "Of these, the runs added for the analysis of the shells (methods run: r²SCAN) used 13 vCPU-minutes.", "Of these, the runs added for the analysis of the Fermi level (methods run: r²SCAN) used 7.7 vCPU-minutes.", "A calculation may also rest on runs that weren't added for it."]}}